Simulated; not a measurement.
{"material": "P4/mbm RbAlF₄(100) on C2/c NdNbO₄(110)", "family": "junctions of semiconductors and insulators", "design": {"substrate": "NdNbO4", "film": "RbAlF4", "fit": 1}, "method": "One abrupt interface between two stoichiometric slabs in vacuum, at 0 K, with the film strained to the substrate. Indices are on the axes of each space group's standard setting. Each crystal was relaxed beforehand in r²SCAN+rVV10 in VASP. The learned potential PET-MAD ranked its faces and endings, and with D3 chose the arrangement, and but for magnetic metals and some other magnets set the film's thinning and inner displacements and each slab's far face, which DFT holds as they are. r²SCAN+rVV10 in our DFT code (PAW, 480 eV, dipole correction) relaxed up to 6 Å on each side of the interface, and the same atoms of each slab alone, for up to three pairs of endings. The values are those of the pair with the highest work of separation less the cost of its two cuts, which is the potential's less what the bare slabs gain in DFT. Band edges are those of the unstrained bulk crystals in HSE06, plus any spin–orbit shift from r²SCAN in VASP, lined up by the atoms' potentials in each slab's middle, and followed to the interface along any field there.", "check_against_measurements": {"summary": "The valence offsets were compared with published measurements on 103 pairs, whatever face was measured, and the conduction offsets on 40, many of them derived from measured gaps. They were 0.91 and 0.93 eV off (root mean square). Half of the valence offsets were within 0.38 eV, but 19 missed by over 1 eV, and the worst by 3.9 eV. Sorted afterwards, those with a face that is said to be made neutral by a partly filled plane, or with a warning of a field, did no better than predicting no change, and those with a gap of over 6 eV were about 1.2 eV off. The work and the dipole are unchecked. About a fifth of the library was added after this comparison: most of its magnets, ordered alloys and semimetals, every crystal of over 24 atoms, and those with Pr, Nd or a noble gas.", "properties": {"valence offset": {"bar": "missed, with a mean error in a change of 0.92 eV, against a bar of 0.35 and 1.76 for predicting no change", "least_change_taken_as_resolved": "0.95 eV"}, "conduction offset": {"bar": "missed, with a mean error in a change of 0.70 eV, against a bar of 0.35 and 1.42 for predicting no change", "least_change_taken_as_resolved": "0.95 eV"}}}, "warnings": ["The 4f electrons of Nd are held in the core, as for a trivalent atom, by pslibrary's PAW files with an added f projector that was set by agreement with VASP.", "In real NdNbO₄, 4f levels can lie inside this gap, which may then be narrower by half an eV or more, and neither code has them.", "Nothing tests how far the two crystals would react in time, or whether this interface could be grown. Other faces, endings or oxygen contents can give very different values."], "caution": "Some of these results are doubtful; see the notes after them.", "substrate": {"formula": "NdNbO4", "space_group": "C2/c", "lattice_lengths_A": [7.228, 11.286, 5.157], "face": "(110)", "cells_in_the_ending": 1, "outer_planes_before_relaxing": "NdO, O at 0.5 Å, O at 0.8 Å, NbO at 1.4 Å", "on_the_relaxed_bare_face": "each element's outermost atom lies at a depth of 0.0 Å for O, 0.4 Å for Nd and 1.3 Å for Nb", "hse06_gap_eV": 5.18, "r2scan_rvv10_gap_without_spin_orbit_coupling_eV": 4.12, "spin_orbit_coupling_included": true, "bare_ionisation_energy_eV": 5.94, "bare_electron_affinity_eV": 0.76}, "film": {"formula": "RbAlF4", "space_group": "P4/mbm", "lattice_lengths_A": [5.074, 5.074, 6.233], "face": "(100)", "cells_in_the_ending": 1, "outer_planes_before_relaxing": "F, RbAlF₂ at 1.0 Å, F at 2.0 Å, F at 2.5 Å", "on_the_relaxed_bare_face": "each element's outermost atom lies at a depth of 0.0 Å for F, 0.5 Å for Rb and 1.0 Å for Al", "note": "The lattice lengths are the unstrained crystal's, and the bare levels the strained film's.", "hse06_gap_eV": 9.66, "r2scan_rvv10_gap_without_spin_orbit_coupling_eV": 8.23, "spin_orbit_coupling_included": true, "bare_ionisation_energy_eV": 9.8, "bare_electron_affinity_eV": 0.14}, "fit": "2 cells of RbAlF₄(100) on 2 of NdNbO₄(110), with [010] along [001], in 64.6 Å² and 192 atoms; the film is strained by +2.8% and −0.6% in the plane and −0.6% along its normal", "values": {"valence_offset_eV": -3.88, "conduction_offset_eV": 0.6, "work_of_separation_J_per_m2": 0.93, "shortest_distance_across_A": 2.42, "interface_dipole_eV": -0.02, "alignment": "straddling (type I), with the lower conduction edge in NdNbO₄ and the higher valence edge in NdNbO₄"}, "standard_errors": {"valence_offset_eV": 0.06, "conduction_offset_eV": 0.06, "interface_dipole_eV": 0.1, "shortest_distance_across_A": 0.02}, "definitions": {"valence_offset_eV": "The film's valence edge less the substrate's.", "conduction_offset_eV": "The film's conduction edge less the substrate's.", "work_of_separation_J_per_m2": "The energy to part the interface into two relaxed slabs, with the film still strained.", "shortest_distance_across_A": "The shortest distance between an atom of the substrate and one of the film.", "interface_dipole_eV": "How far joining raises the film's levels against the substrate's, from where a common vacuum level puts them.", "standard_errors": "Rough allowances for tied endings, a field in a slab, charge in r²SCAN's bands or a semimetal's gap on the k-mesh. They aren't statistical, and leave out the method's own error."}, "search": ["the learned potential PET-MAD, with D3's dispersion, relaxed 32 placings of 2 pairs of endings, and has a work of separation of 0.84 J/m² for this one", "NdNbO₄ ends, before relaxing and in one cell of its face, in NdO, O at 0.5 Å, O at 0.8 Å, NbO at 1.4 Å", "RbAlF₄ ends, before relaxing and in one cell of its face, in F, RbAlF₂ at 1.0 Å, F at 2.0 Å, F at 2.5 Å", "the potential has no spin, and was given La in place of Nd"], "other_endings": ["in the same DFT with RbAlF₄ ending in F, RbAlF₂ at 1.5 Å, F at 2.5 Å, which ranks 0.04 J/m² behind: valence offset −4.00 eV, conduction offset +0.47 eV, dipole +0.18 eV and work of separation 0.93 J/m², with a bare ionisation energy of 10.13 eV for RbAlF₄ and F–Nd nearest across (its joined cell's furthest atom, of F, moved 2.79 Å; less sure, for a rearranged joined cell)", "another pair of endings ties with the first, in this ranking or in the potential's alone, so its values could have come first"], "bonding": "shortest distance across 2.42 Å (F–Nd, the film's atom first); contacts within 1.17 times their covalent radii and 0.7 Å of both atoms' shortest: F–Nd 6.2 per nm² at 2.42–2.69 Å, Rb–O 7.7 per nm² at 2.71–2.95 Å, Rb–Nb 1.5 per nm² at 3.60 Å", "structure": {"cell_A": [[5.157, 0.0, 0.0], [0.406, 12.532, 0.0], [0.0, 0.0, 53.76]], "symbols": "Nd O O O Nb O O Nb O O O Nd Nd O O O Nb O O Nb O O O Nd Nd O O O Nb O O Nb O O O Nd Nd O O O Nb O O Nb O O O Nd Nd O O O Nb O O Nb O O O Nd Nd O O O Nb O O Nb O O O Nd Nd O O O Nb O O Nb O O O Nd Nd O O O Nb O O Nb O O O Nd F Rb Al F F F F Rb Al F F F F Rb Al F F F F Rb Al F F F F Rb Al F F F F Rb Al F F F F Rb Al F F F F Rb Al F F F F Rb Al F F F F Rb Al F F F F Rb Al F F F F Rb Al F F F F Rb Al F F F F Rb Al F F F F Rb Al F F F F Rb Al F F F", "substrate_atoms": 96, "positions_from_the_learned_potential_A": [[0.21, 4.49, 6.97], [4.14, 0.09, 6.66], [1.1, 2.31, 7.3], [3.75, 2.91, 7.63], [5.07, 0.99, 7.95], [4.02, 5.89, 8.25], [1.36, 4.46, 8.9], [2.56, 3.0, 9.11], [3.96, 1.11, 9.53], [1.43, 1.79, 10.04], [3.68, 3.74, 10.39], [5.08, 5.8, 10.46], [4.88, 2.15, 11.8], [1.12, 4.17, 11.86], [3.45, 6.16, 12.29], [3.24, 0.55, 12.6], [2.31, 4.85, 13.11], [3.49, 3.45, 13.35], [0.92, 2.12, 13.89], [2.1, 0.72, 14.14], [1.16, 5.02, 14.64], [3.74, 5.68, 14.96], [3.29, 1.4, 15.39], [4.68, 3.42, 15.44], [2.1, 6.05, 16.71], [0.71, 1.8, 16.77], [3.04, 3.79, 17.19], [0.46, 4.45, 17.51], [1.9, 2.49, 18.01], [3.08, 1.08, 18.26], [3.29, 6.02, 18.8], [4.48, 4.62, 19.04], [0.76, 2.65, 19.55], [3.34, 3.31, 19.87], [0.49, 5.28, 20.3], [4.26, 1.04, 20.42], [1.68, 3.68, 21.72], [3.1, 5.7, 21.75], [2.6, 1.41, 22.2], [5.2, 2.05, 22.6], [1.44, 0.16, 23.07], [0.22, 4.99, 23.27], [2.76, 3.57, 23.92], [4.03, 2.17, 24.14], [0.25, 0.25, 24.56], [2.86, 0.87, 24.87], [5.04, 2.96, 25.44], [1.37, 4.94, 25.3], [3.0, 10.76, 6.97], [1.76, 6.36, 6.66], [3.88, 8.58, 7.3], [1.37, 9.18, 7.63], [2.7, 7.25, 7.95], [1.64, 12.16, 8.25], [4.14, 10.73, 8.9], [5.34, 9.27, 9.11], [1.59, 7.38, 9.53], [4.21, 8.06, 10.04], [1.31, 10.01, 10.39], [2.71, 12.06, 10.46], [2.51, 8.42, 11.8], [3.9, 10.44, 11.86], [1.07, 12.42, 12.29], [0.87, 6.82, 12.6], [5.09, 11.12, 13.11], [1.12, 9.72, 13.35], [3.7, 8.39, 13.89], [4.88, 6.98, 14.14], [3.95, 11.29, 14.64], [1.37, 11.95, 14.96], [0.91, 7.67, 15.39], [2.31, 9.69, 15.44], [4.88, 12.32, 16.71], [3.5, 8.07, 16.77], [0.66, 10.06, 17.19], [3.24, 10.72, 17.51], [4.68, 8.75, 18.01], [0.71, 7.35, 18.26], [0.92, 12.28, 18.8], [2.1, 10.88, 19.04], [3.54, 8.92, 19.55], [0.96, 9.58, 19.87], [3.27, 11.55, 20.29], [1.89, 7.31, 20.42], [4.48, 9.93, 21.7], [0.71, 11.98, 21.78], [5.4, 7.66, 22.19], [2.84, 8.34, 22.59], [4.2, 6.43, 23.05], [3.01, 11.24, 23.23], [0.42, 9.81, 23.87], [1.7, 8.41, 24.17], [2.97, 6.57, 24.47], [0.48, 7.17, 24.94], [2.6, 9.26, 25.53], [4.21, 11.14, 25.22], [2.89, 10.43, 47.1], [3.74, 7.71, 46.57], [1.51, 10.79, 46.13], [1.0, 9.13, 46.15], [1.03, 6.08, 46.81], [5.1, 11.11, 45.14], [2.45, 11.13, 44.66], [1.26, 7.72, 43.7], [4.02, 10.94, 43.67], [3.83, 6.44, 43.53], [3.92, 9.2, 43.87], [0.37, 10.83, 42.63], [2.95, 10.83, 42.17], [3.91, 7.73, 41.12], [1.43, 10.86, 41.12], [1.41, 9.1, 41.11], [1.25, 6.36, 41.13], [5.07, 10.87, 40.09], [2.49, 10.87, 39.62], [1.33, 7.73, 38.6], [4.01, 10.86, 38.6], [3.83, 6.36, 38.59], [3.99, 9.1, 38.61], [0.38, 10.85, 37.57], [2.95, 10.85, 37.1], [3.91, 7.73, 36.08], [1.43, 10.86, 36.08], [1.41, 9.1, 36.07], [1.25, 6.36, 36.09], [5.07, 10.87, 35.05], [2.49, 10.87, 34.58], [1.33, 7.73, 33.55], [4.01, 10.86, 33.55], [3.83, 6.36, 33.54], [3.99, 9.1, 33.57], [0.36, 10.85, 32.48], [2.95, 10.77, 32.02], [3.88, 7.66, 31.11], [1.44, 10.94, 31.03], [1.25, 9.22, 30.77], [1.31, 6.43, 31.04], [5.04, 11.25, 29.94], [2.5, 11.01, 29.52], [1.3, 7.85, 27.91], [4.04, 10.68, 28.64], [2.99, 5.42, 27.28], [3.74, 8.98, 28.73], [5.36, 10.4, 27.49], [2.69, 4.16, 47.1], [3.54, 1.45, 46.57], [1.31, 4.53, 46.13], [0.8, 2.87, 46.15], [1.23, 12.35, 46.81], [4.9, 4.85, 45.14], [2.25, 4.87, 44.66], [1.05, 1.46, 43.7], [3.82, 4.68, 43.67], [3.62, 0.17, 43.53], [3.72, 2.94, 43.87], [0.16, 4.56, 42.63], [2.75, 4.56, 42.17], [3.7, 1.46, 41.12], [1.23, 4.59, 41.12], [1.21, 2.83, 41.11], [1.05, 0.09, 41.13], [4.86, 4.61, 40.09], [2.28, 4.6, 39.62], [1.13, 1.46, 38.6], [3.81, 4.59, 38.6], [3.63, 0.09, 38.59], [3.78, 2.83, 38.61], [0.17, 4.58, 37.57], [2.75, 4.58, 37.1], [3.7, 1.46, 36.08], [1.23, 4.59, 36.08], [1.21, 2.83, 36.07], [1.05, 0.09, 36.09], [4.86, 4.61, 35.05], [2.28, 4.6, 34.58], [1.13, 1.46, 33.55], [3.81, 4.59, 33.55], [3.63, 0.09, 33.54], [3.78, 2.83, 33.57], [0.16, 4.61, 32.46], [2.74, 4.55, 32.04], [3.69, 1.54, 30.93], [1.25, 4.67, 30.99], [1.1, 2.95, 30.79], [1.11, 0.16, 31.12], [4.82, 4.92, 29.94], [2.4, 4.73, 29.53], [1.05, 1.27, 27.26], [3.9, 4.52, 28.47], [3.58, 12.02, 27.62], [3.77, 2.83, 28.36], [0.22, 4.88, 27.58]], "relaxed_positions_A": [[0.21, 4.49, 6.97], [4.14, 0.09, 6.66], [1.1, 2.31, 7.3], [3.75, 2.91, 7.63], [5.07, 0.99, 7.95], [4.02, 5.89, 8.25], [1.36, 4.46, 8.9], [2.56, 3.0, 9.11], [3.96, 1.11, 9.53], [1.43, 1.79, 10.04], [3.68, 3.74, 10.39], [5.08, 5.8, 10.46], [4.88, 2.15, 11.8], [1.12, 4.17, 11.86], [3.45, 6.16, 12.29], [3.24, 0.55, 12.6], [2.31, 4.85, 13.11], [3.49, 3.45, 13.35], [0.92, 2.12, 13.89], [2.1, 0.72, 14.14], [1.16, 5.02, 14.64], [3.74, 5.68, 14.96], [3.29, 1.4, 15.39], [4.68, 3.42, 15.44], [2.1, 6.05, 16.71], [0.71, 1.8, 16.77], [3.04, 3.79, 17.19], [0.46, 4.45, 17.51], [1.9, 2.49, 18.01], [3.08, 1.08, 18.26], [3.29, 6.02, 18.8], [4.48, 4.62, 19.04], [0.76, 2.65, 19.55], [3.34, 3.31, 19.87], [0.5, 5.3, 20.29], [4.26, 1.06, 20.36], [1.68, 3.69, 21.62], [3.04, 5.71, 21.68], [2.59, 1.45, 22.07], [5.19, 2.12, 22.49], [1.47, 0.17, 22.95], [0.22, 5.01, 23.14], [2.76, 3.63, 23.81], [4.07, 2.3, 24.04], [0.39, 0.3, 24.5], [2.99, 0.92, 24.75], [5.08, 3.09, 25.35], [1.35, 5.04, 25.1], [3.0, 10.76, 6.97], [1.76, 6.36, 6.66], [3.88, 8.58, 7.3], [1.37, 9.18, 7.63], [2.7, 7.25, 7.95], [1.64, 12.16, 8.25], [4.14, 10.73, 8.9], [5.34, 9.27, 9.11], [1.59, 7.38, 9.53], [4.21, 8.06, 10.04], [1.31, 10.01, 10.39], [2.71, 12.06, 10.46], [2.51, 8.42, 11.8], [3.9, 10.44, 11.86], [1.07, 12.42, 12.29], [0.87, 6.82, 12.6], [5.09, 11.12, 13.11], [1.12, 9.72, 13.35], [3.7, 8.39, 13.89], [4.88, 6.98, 14.14], [3.95, 11.29, 14.64], [1.37, 11.95, 14.96], [0.91, 7.67, 15.39], [2.31, 9.69, 15.44], [4.88, 12.32, 16.71], [3.5, 8.07, 16.77], [0.66, 10.06, 17.19], [3.24, 10.72, 17.51], [4.68, 8.75, 18.01], [0.71, 7.35, 18.26], [0.92, 12.28, 18.8], [2.1, 10.88, 19.04], [3.54, 8.92, 19.55], [0.96, 9.58, 19.87], [3.28, 11.56, 20.29], [1.88, 7.33, 20.35], [4.49, 9.94, 21.61], [0.68, 11.99, 21.72], [5.4, 7.7, 22.08], [2.86, 8.36, 22.49], [4.19, 6.47, 22.92], [3.05, 11.24, 23.13], [0.47, 9.88, 23.77], [1.76, 8.52, 24.08], [3.07, 6.59, 24.43], [0.6, 7.25, 24.87], [2.7, 9.36, 25.42], [4.28, 11.25, 25.05], [2.98, 10.37, 46.85], [3.84, 7.66, 46.31], [1.6, 10.74, 45.87], [1.1, 9.08, 45.89], [1.12, 6.03, 46.56], [5.19, 11.06, 44.88], [2.55, 11.08, 44.41], [1.35, 7.67, 43.45], [4.12, 10.89, 43.41], [3.92, 6.39, 43.28], [4.01, 9.15, 43.61], [0.46, 10.77, 42.37], [3.05, 10.78, 41.91], [4.0, 7.67, 40.87], [1.52, 10.81, 40.87], [1.5, 9.05, 40.86], [1.34, 6.3, 40.88], [5.16, 10.82, 39.84], [2.58, 10.82, 39.37], [1.42, 7.68, 38.35], [4.1, 10.81, 38.35], [3.92, 6.3, 38.33], [4.08, 9.05, 38.36], [0.47, 10.8, 37.32], [3.05, 10.79, 36.85], [4.0, 7.67, 35.82], [1.52, 10.81, 35.82], [1.5, 9.05, 35.81], [1.34, 6.3, 35.83], [5.16, 10.82, 34.8], [2.58, 10.82, 34.33], [1.42, 7.68, 33.3], [4.1, 10.81, 33.3], [3.92, 6.3, 33.29], [4.08, 9.05, 33.31], [0.45, 10.81, 32.26], [3.03, 10.74, 31.81], [3.93, 7.54, 30.8], [1.51, 10.87, 30.79], [1.34, 9.14, 30.63], [1.32, 6.37, 30.87], [5.12, 11.12, 29.69], [2.58, 10.9, 29.31], [1.33, 7.92, 27.6], [4.09, 10.6, 28.36], [2.66, 4.26, 26.98], [3.85, 8.91, 28.5], [5.38, 10.39, 27.2], [2.78, 4.11, 46.85], [3.63, 1.4, 46.31], [1.4, 4.48, 45.87], [0.89, 2.81, 45.89], [1.32, 12.3, 46.56], [4.99, 4.79, 44.88], [2.34, 4.82, 44.41], [1.15, 1.4, 43.45], [3.91, 4.63, 43.41], [3.72, 0.12, 43.28], [3.81, 2.89, 43.61], [0.26, 4.51, 42.37], [2.84, 4.51, 41.91], [3.8, 1.41, 40.87], [1.32, 4.54, 40.87], [1.3, 2.78, 40.86], [1.14, 0.04, 40.88], [4.95, 4.56, 39.84], [2.38, 4.55, 39.37], [1.22, 1.41, 38.35], [3.9, 4.54, 38.35], [3.72, 0.04, 38.33], [3.88, 2.78, 38.36], [0.26, 4.53, 37.32], [2.84, 4.53, 36.85], [3.8, 1.41, 35.82], [1.32, 4.54, 35.82], [1.3, 2.78, 35.81], [1.14, 0.04, 35.83], [4.95, 4.56, 34.8], [2.38, 4.55, 34.33], [1.22, 1.41, 33.3], [3.9, 4.54, 33.3], [3.72, 0.04, 33.29], [3.88, 2.78, 33.31], [0.24, 4.5, 32.22], [2.84, 4.57, 31.82], [3.82, 1.4, 30.71], [1.36, 4.62, 30.73], [1.42, 2.9, 30.57], [1.18, 0.08, 30.89], [5.06, 4.7, 29.62], [2.62, 4.89, 29.32], [1.36, 1.47, 26.98], [3.92, 4.34, 28.19], [3.55, 11.91, 27.36], [4.16, 2.66, 28.34], [-0.21, 5.37, 27.26]], "largest_force_eV_per_A": 0.078}, "notes_on_the_results": {"warnings": ["The joined cell has rearranged, moving an atom of F in RbAlF₄ by 2.7 Å, and another search could end elsewhere."]}, "run_times": ["structure search with the learned potential PET-MAD and D3 (192 atoms): 555 s on 16 vCPUs (Intel Xeon).", "r²SCAN+rVV10 potentials and edges of a bulk crystal in our DFT code, 2 runs (12 atoms): 7 to 11 s each on 16 vCPUs (AMD EPYC, Intel Xeon).", "HSE06 band edges of a bulk crystal in our DFT code (12 atoms): 70 s on 16 vCPUs (AMD EPYC).", "HSE06 band edges of a bulk crystal in our DFT code (12 atoms): 9 s on 16 vCPUs (AMD EPYC).", "r²SCAN+rVV10 relaxation of a slab in our DFT code, 5 runs (96 to 192 atoms): 126 to 1,287 s each on 16 vCPUs (Intel Xeon).", "r²SCAN+rVV10 single point of a slab in our DFT code, 5 runs (96 to 192 atoms): 48 to 596 s each on 16 vCPUs (Intel Xeon)."]}